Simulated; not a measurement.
{"series": "On bare wurtzite ZnO(10-10), M(CH₃)₃ converts the oxide: one Zn atom leaves with CH₃ ligands, and the rest of the reagent stays", "what_changes": "the central atom M", "about": "These values are gathered from the members' own records, and the series may have further members that aren't given here. A pair of members is compared in the methods that have both. The methods disagree on it if two put it in opposite orders, each by more than any stated margin, and it's otherwise too close to tell if one is within that margin. Signs are counted likewise. A percentage is null where the mean size is within the margin. Agreement between methods doesn't show that they're right.", "quantities": [{"quantity": "the energy of the conversion, in eV", "methods_and_checks": ["A model of a step in thermal atomic layer etching. Materials and reagents are varied systematically, so this pair needn't be a known or workable etch. Each value is the energy of its equation's right side less the left, so a large positive one is a very unfavourable step. What isn't in square brackets is a gas. Each gas is the one written molecule, though some would condense or form dimers, as those of Al and Ga do strongly. A conversion counts from the free reagent and the bare surface, so it includes the binding of all that stays. The merely adsorbed reagent may lie far lower, so a negative value doesn't show that the oxide is etched. Plane-wave PAW DFT, with no zero-point terms. Learned potentials proposed the structures, r²SCAN+rVV10 converged them, and any other method is a single point on those. RPBE has no dispersion term, so can put a state that dispersion binds, as it does a large adsorbed molecule, far too high. This sort of step hasn't been checked against measurements on surfaces. With two or more ligands on the atom, one search alone can miss a far lower form. "], "members": [{"member": "Al", "note": "[surface] + Al(CH₃)₃ → [converted surface, 1 CH₃] + Zn(CH₃)₂.", "r²SCAN+rVV10": -2.71, "HSE06-D3(BJ)": -2.76, "rev-vdW-DF2": -2.75, "RPBE": -2.57, "ωB97M-V": -2.82}, {"member": "B", "note": "[surface] + B(CH₃)₃ → [converted surface, 1 CH₃] + Zn(CH₃)₂.", "r²SCAN+rVV10": -0.72, "HSE06-D3(BJ)": -0.75, "rev-vdW-DF2": -1.11, "RPBE": -1.32, "ωB97M-V": -0.97}, {"member": "Ga", "note": "[surface] + Ga(CH₃)₃ → [converted surface, 1 CH₃] + Zn(CH₃)₂.", "r²SCAN+rVV10": -1.07, "HSE06-D3(BJ)": -1.07, "rev-vdW-DF2": -1.12, "RPBE": -0.94, "ωB97M-V": -1.1}, {"member": "In", "note": "[surface] + In(CH₃)₃ → [converted surface, 1 CH₃] + Zn(CH₃)₂.", "r²SCAN+rVV10": -0.99, "HSE06-D3(BJ)": -0.91, "rev-vdW-DF2": -0.99, "RPBE": -0.77, "ωB97M-V": -0.93}], "agreement": {"margin": 0.03, "all methods but RPBE": {"on_each_member's_sign": {"agree": 4, "disagree": 0}, "on_each_pair's_order": {"agree": 4, "disagree": 1, "too_close_to_tell": 1}}, "all methods": {"on_each_member's_sign": {"agree": 4, "disagree": 0}, "on_each_pair's_order": {"agree": 4, "disagree": 2}}, "HSE06-D3(BJ) against r²SCAN+rVV10": {"on_each_member's_sign": {"agree": 4, "disagree": 0}, "on_each_pair's_order": {"agree": 6, "disagree": 0}, "mean_difference": 0.0, "mean_absolute_difference_as_percent_of_the_mean_size": 2.9, "mean_absolute_difference_in_changes_between_members_as_percent_of_their_mean_size": 6.9}, "rev-vdW-DF2 against r²SCAN+rVV10": {"on_each_member's_sign": {"agree": 4, "disagree": 0}, "on_each_pair's_order": {"agree": 4, "disagree": 1, "too_close_to_tell": 1}, "mean_difference": -0.12, "mean_absolute_difference_as_percent_of_the_mean_size": 8.7, "mean_absolute_difference_in_changes_between_members_as_percent_of_their_mean_size": 19.5}, "ωB97M-V against r²SCAN+rVV10": {"on_each_member's_sign": {"agree": 4, "disagree": 0}, "on_each_pair's_order": {"agree": 5, "disagree": 1}, "mean_difference": -0.0825, "mean_absolute_difference_as_percent_of_the_mean_size": 8.2, "mean_absolute_difference_in_changes_between_members_as_percent_of_their_mean_size": 16.7}, "RPBE against r²SCAN+rVV10": {"on_each_member's_sign": {"agree": 4, "disagree": 0}, "on_each_pair's_order": {"agree": 4, "disagree": 2}, "mean_difference": -0.0275, "mean_absolute_difference_as_percent_of_the_mean_size": 19.9, "mean_absolute_difference_in_changes_between_members_as_percent_of_their_mean_size": 40.8}}}]}